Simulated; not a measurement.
{"formula": "La2InSn5", "space_group": "Pbam", "property": "plasma frequency and Fermi velocity", "method": {"name": "r²SCAN", "program": "The DFT code and BoltzTraP2 26.3.1", "known_error": "In our tests on 28 metals, its plasma frequencies missed the measured ones by 13% in the median and were mostly too high, most of all in the magnets Fe and FeSn, at 1.7 and 2.6 times the measured."}, "notes": ["BoltzTraP2 interpolated the bands from 10730 irreducible k-points. The sums over the Fermi surface are at 300 K, without spin–orbit coupling. The plasma frequency is Drude's, unscreened. All electrons are taken to have one mean free path λ, which isn't calculated. Correlations that make electrons heavier are left out."], "structure": {"cell": {"a": 6.762, "b": 13.558, "c": 4.808}, "sites": [["La", "4g", 0.2412, 0.3721, 0], ["In", "2b", 0, 0, 0.5], ["Sn", "2d", 0, 0.5, 0.5], ["Sn", "4g", 0.2427, 0.122, 0], ["Sn", "4h", 0.0087, 0.7505, 0.5]], "relaxed_in": "r²SCAN", "starting_structure": "a guess, made by putting other elements into another crystal's structure, and relaxing or resizing it with learned potentials"}, "values": {"plasma_frequency_eV": 5.12, "rms_fermi_velocity_1e5_m_per_s": 7.52, "resistivity_times_mean_free_path_1e-16_ohm_m2": 15.3, "lowest_plasma_frequency_eV": 5.08, "highest_plasma_frequency_eV": 5.17, "resistivity_times_mean_free_path_along_best_axis_1e-16_ohm_m2": 15.1, "resistivity_times_mean_free_path_along_worst_axis_1e-16_ohm_m2": 15.4}, "ground_state": {"method": "r²SCAN", "program": "dft", "energy_above_hull_meV_per_atom": 0, "magnetic_order": "none"}, "notes_on_the_results": {"notes": ["The plasma frequency is 5.17 eV along c, 5.12 along b and 5.08 along a, with a root mean square of 5.12. On their own k-mesh, these sums have 0.49 states per eV and atom at the Fermi level.", "The resistivity times λ is 15.1 × 10⁻¹⁶ Ω m² along c, 15.3 along a and 15.4 along b, with a harmonic mean of 15.3."]}, "run_times": {"this_property": ["r²SCAN single point with band energies, 21 runs (16 atoms, 96 k-points): from 17 s (bands at 42 k-points) to 3.4 min (bands at 1,533 k-points) on 16 vCPUs (AMD EPYC), summing to 37 min.", "BoltzTraP2, band interpolation and Boltzmann transport, 5 runs (16 atoms): from 5 s (8 bands, 42 irreducible k-points) to 19 s (9 bands, 1,508 irreducible k-points) on 4 vCPUs (AMD EPYC), summing to 48 s.", "BoltzTraP2, band interpolation and Boltzmann transport, 2 runs (16 atoms, 9 bands): 57 s (4,044 irreducible k-points) and 8.0 min (10,730 irreducible k-points) on 32 vCPUs (AMD EPYC).", "Together these used 15 vCPU-hours."]}}